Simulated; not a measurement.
{"material": "Fm-3m Ca(100) on I-42m Cu₂ZnGeSe₄(001)", "family": "metals on semiconductors and insulators", "design": {"substrate": "Cu2ZnGeSe4", "film": "Ca", "fit": 1}, "method": "One abrupt interface between two stoichiometric slabs in vacuum, at 0 K, with the film strained to the substrate. Indices are on the axes of each space group's standard setting. Each crystal was relaxed beforehand in r²SCAN+rVV10 in VASP. The learned potential PET-MAD ranked its faces and endings, and with D3 chose the arrangement, and but for magnetic metals and some other magnets set the film's thinning and inner displacements and each slab's far face, which DFT holds as they are. r²SCAN+rVV10 in our DFT code (PAW, 480 eV, dipole correction) relaxed up to 6 Å on each side of the interface, and the same atoms of each slab alone, for up to three pairs of endings. The values are those of the pair with the highest work of separation less the cost of its two cuts, which is the potential's less what the bare slabs gain in DFT. Band edges are those of the unstrained bulk crystals in HSE06, plus any spin–orbit shift from r²SCAN in VASP, lined up by the atoms' potentials in each slab's middle, and followed to the interface along any field there.", "check_against_measurements": {"summary": "The barriers were compared with published measurements on 249 pairs, whatever face was measured and with a pair's two barriers related by its measured gap, and were 0.45 eV off for electrons and 0.53 for holes (root mean square), with the largest misses on wide gaps. Their differences between two substrates under one metal beat predicting none, though for electrons only narrowly without the gaps of over 5 eV, but those between two metals on one substrate didn't: they were 0.44 eV off against 0.38, though 70% of those measured at 0.2 eV or more had the right sign. The works were compared with those of 62 pairs, mostly from liquid drops on ceramics or glass and then raised by 28% (the median by which the solid metals' calculated surface energies exceed their liquids' measured surface tensions), and were 0.76 J/m² too high on average, most of all on nitrides, SiC and diamond, and their differences were worse than predicting none (1.04 against 0.54 J/m²). The dipole is unchecked. Where two metals' barriers were calculated to differ by 0.65 eV or more, the measured difference was typically a third of that, so a ranking of metals is the calculation's, and may not hold in real contacts. The 25 electron barriers that were calculated at 0.6 eV or less, with 1.5 eV or more for holes, were 0.5 eV too low on average. About a fifth of the library was added after this comparison: most of its magnets, ordered alloys and semimetals, every crystal of over 24 atoms, and those with Pr, Nd or a noble gas. Eleven electron barriers with those metals, seven of them Cr's, were then 0.77 eV off, or 0.43 without Cr on BN, which was 2.2 eV too low. Three more were stopped unfinished.", "properties": {"electron barrier": {"bar": "missed, with an error in a change of substrate of 0.63 eV, against a bar of 0.40 and 1.31 for predicting no change", "least_change_taken_as_resolved": "0.65 eV"}, "hole barrier": {"bar": "missed, with an error in a change of substrate of 0.80 eV, against a bar of 0.40 and 1.71 for predicting no change", "least_change_taken_as_resolved": "0.8 eV"}}, "failed": {"a barrier's change between two metals on one substrate": "an error of 0.44 eV, against a bar of 0.40 and 0.38 for predicting no change", "work of separation": "an error in a change of 1.04 J/m², against a bar of 0.45 and 0.54 for predicting no change"}}, "warnings": ["Nothing tests how far the two crystals would react in time, or whether this interface could be grown. Other faces, endings or oxygen contents can give very different values."], "caution": "Some of these results are doubtful; see the notes after them.", "substrate": {"formula": "Cu2ZnGeSe4", "space_group": "I-42m", "lattice_lengths_A": [5.562, 5.562, 11.136], "face": "(001)", "cells_in_the_ending": 1, "outer_planes_before_relaxing": "Cu, Se₂ at 1.3 Å, ZnGe at 2.8 Å (the cut goes through a plane of Cu₂, and leaves it partly filled, with Cu)", "on_the_relaxed_bare_face": "each element's outermost atom lies at a depth of 0.0 Å for Cu, 0.2 Å for Se, 1.6 Å for Zn and 1.7 Å for Ge", "hse06_gap_eV": 0.8, "r2scan_rvv10_gap_without_spin_orbit_coupling_eV": 0.11, "spin_orbit_coupling_included": true, "bare_ionisation_energy_eV": 5.18, "bare_electron_affinity_eV": 4.38}, "film": {"formula": "Ca", "space_group": "Fm-3m", "lattice_lengths_A": [5.555, 5.555, 5.555], "face": "(100)", "cells_in_the_ending": 1, "outer_planes_before_relaxing": "Ca, Ca at 2.8 Å", "note": "The lattice lengths are the unstrained crystal's, and the bare levels the strained film's.", "bare_work_function_eV": 2.86}, "fit": "2 cells of Ca(100) on 1 of Cu₂ZnGeSe₄(001), with [010] along [100], in 30.9 Å² and 42 atoms; the film is strained by +0.1% and +0.1% in the plane and −0.2% along its normal", "values": {"electron_barrier_eV": 0.0, "hole_barrier_eV": 0.79, "work_of_separation_J_per_m2": 3.48, "shortest_distance_across_A": 2.79, "interface_dipole_eV": -1.53}, "standard_errors": {"electron_barrier_eV": 0.2, "hole_barrier_eV": 0.2, "interface_dipole_eV": 0.2}, "definitions": {"electron_barrier_eV": "The substrate's conduction edge less the Fermi level.", "hole_barrier_eV": "The Fermi level less the substrate's valence edge.", "work_of_separation_J_per_m2": "The energy to part the interface into two relaxed slabs, with the film still strained.", "shortest_distance_across_A": "The shortest distance between an atom of the substrate and one of the film.", "interface_dipole_eV": "How far joining raises the film's levels against the substrate's, from where a common vacuum level puts them.", "standard_errors": "Rough allowances for tied endings, a field in a slab, charge in r²SCAN's bands or a semimetal's gap on the k-mesh. They aren't statistical, and leave out the method's own error."}, "search": ["the learned potential PET-MAD, with D3's dispersion, relaxed 32 placings, and has a work of separation of 3.56 J/m² for this one", "Cu₂ZnGeSe₄ ends, before relaxing and in one cell of its face, in Cu, Se₂ at 1.3 Å, ZnGe at 2.8 Å (the cut goes through a plane of Cu₂, and leaves it partly filled, with Cu)"], "other_endings": [], "bonding": "shortest distance across 2.79 Å (Ca–Se, the film's atom first); contacts within 1.17 times their covalent radii and 0.7 Å of both atoms' shortest: Ca–Se 32.3 per nm² at 2.79–2.90 Å, Ca–Cu 6.5 per nm² at 2.89–3.36 Å, Ca–Ge 3.2 per nm² at 2.95 Å, Ca–Zn 3.2 per nm² at 3.17 Å", "structure": {"cell_A": [[5.562, 0.0, 0.0], [0.0, 5.562, 0.0], [0.0, 0.0, 46.08]], "symbols": "Cu Se Se Zn Ge Se Se Cu Cu Se Se Zn Ge Se Se Cu Cu Se Se Zn Ge Se Se Cu Cu Se Se Zn Ge Se Se Cu Ca Ca Ca Ca Ca Ca Ca Ca Ca Ca", "substrate_atoms": 32, "positions_from_the_learned_potential_A": [[2.78, 0.02, 6.7], [1.17, 4.06, 6.89], [4.4, 1.51, 6.89], [2.78, 2.78, 8.3], [5.56, 5.56, 8.36], [4.18, 4.2, 9.8], [1.37, 1.36, 9.8], [5.56, 2.78, 11.14], [2.78, 5.56, 11.14], [4.14, 1.42, 12.49], [1.42, 4.14, 12.49], [5.56, 5.56, 13.93], [2.78, 2.78, 13.93], [1.42, 1.42, 15.37], [4.14, 4.14, 15.37], [2.78, 5.56, 16.71], [5.56, 2.78, 16.71], [1.36, 4.2, 18.06], [4.2, 1.36, 18.06], [2.78, 2.78, 19.5], [5.56, 5.56, 19.5], [4.2, 4.2, 20.94], [1.36, 1.36, 20.94], [5.49, 2.7, 22.33], [2.85, 0.05, 22.25], [4.11, 1.39, 23.83], [1.39, 4.23, 23.49], [4.83, 4.78, 24.67], [2.42, 2.95, 25.2], [4.46, 2.05, 28.28], [1.61, 4.87, 28.49], [4.73, 2.73, 25.86], [4.46, 4.83, 39.38], [4.45, 2.05, 36.7], [4.45, 4.84, 33.95], [4.46, 2.06, 31.21], [4.38, 4.85, 27.76], [1.68, 2.05, 39.38], [1.67, 4.83, 36.7], [1.67, 2.06, 33.95], [1.68, 4.84, 31.32], [1.66, 2.09, 27.95]], "relaxed_positions_A": [[2.78, 0.02, 6.7], [1.17, 4.06, 6.89], [4.4, 1.51, 6.89], [2.78, 2.78, 8.3], [5.56, 5.56, 8.36], [4.18, 4.2, 9.8], [1.37, 1.36, 9.8], [5.56, 2.78, 11.14], [2.78, 5.56, 11.14], [4.14, 1.42, 12.49], [1.42, 4.14, 12.49], [5.56, 5.56, 13.93], [2.78, 2.78, 13.93], [1.42, 1.42, 15.37], [4.14, 4.14, 15.37], [2.78, 5.56, 16.71], [5.56, 2.78, 16.71], [1.36, 4.2, 18.06], [4.2, 1.36, 18.06], [2.78, 2.78, 19.5], [5.56, 5.56, 19.5], [4.2, 4.2, 20.94], [1.36, 1.36, 20.94], [5.5, 2.71, 22.32], [2.85, 0.06, 22.24], [4.1, 1.39, 23.81], [1.42, 4.21, 23.49], [4.88, 4.78, 24.69], [2.34, 2.81, 25.18], [4.45, 2.09, 28.33], [1.64, 4.91, 28.47], [4.65, 2.75, 25.89], [4.47, 4.87, 39.45], [4.46, 2.09, 36.78], [4.46, 4.87, 34.02], [4.46, 2.09, 31.24], [4.41, 4.89, 27.83], [1.68, 2.09, 39.45], [1.68, 4.87, 36.78], [1.68, 2.09, 34.02], [1.68, 4.88, 31.29], [1.66, 2.13, 27.96]], "largest_force_eV_per_A": 0.018}, "notes_on_the_results": {"known_limit": "Against measurements of liquid metals on crystals with a gap, this method's works of separation did worse than predicting no change. They are those of ideal, clean faces, and can be many times the measured ones, above all on diamond, SiC and nitrides. Our DFT code often warns that a k-mesh, which is shifted off Γ, lacks the crystal's symmetry. For 107 bulk crystals with that warning, the HSE06 gaps were within 0.1 eV of VASP's. Its effect on the slabs is untested. ", "warnings": ["Cu₂ZnGeSe₄'s bare levels, and so the dipole, are those of its partly filled plane, and may be far from a real surface's. So may the line-up, where the crystals hardly bond.", "The Fermi level has reached r²SCAN's own conduction band, whose carriers hold it back, so the barriers are less sure. The edges are read just behind the relaxed atoms.", "The joined cell has rearranged, moving an atom of Se in Cu₂ZnGeSe₄ by 3.3 Å, and another search could end elsewhere.", "The crystals have begun to react or mix, and the values include that. These atoms have lost at least half of their shortest bonds to their own crystal, and are bonded to the other: 1 Zn of Cu₂ZnGeSe₄ (from Se to Ca), 1 Ge of Cu₂ZnGeSe₄ (from Se to Ca), 1 Se of Cu₂ZnGeSe₄ (from Ge to Ca) and 1 Se of Cu₂ZnGeSe₄ (from Zn to Ca)."]}, "run_times": ["structure search with the learned potential PET-MAD and D3 (42 atoms): 174 s on 16 vCPUs (AMD EPYC).", "r²SCAN+rVV10 potentials and edges of a bulk crystal in our DFT code (8 atoms): 9 s on 16 vCPUs (Intel Xeon).", "HSE06 band edges of a bulk crystal in our DFT code (8 atoms): 12 s on 16 vCPUs (AMD EPYC).", "r²SCAN+rVV10 relaxation of a slab in our DFT code, 2 runs (32 to 42 atoms): 63 to 674 s each on 16 vCPUs (Intel Xeon).", "r²SCAN+rVV10 single point of a slab in our DFT code, 2 runs (32 to 42 atoms): 75 to 90 s each on 16 vCPUs (AMD EPYC, Intel Xeon).", "r²SCAN+rVV10 relaxation of a slab in our DFT code (10 atoms): 58 s on 16 vCPUs (AMD EPYC).", "r²SCAN+rVV10 single point of a slab in our DFT code (10 atoms): 44 s on 16 vCPUs (Intel Xeon)."]}